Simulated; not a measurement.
{"formula": "Cs3MoReO8", "space_group": "R3m", "property": "orbital make-up of the electronic states", "method": {"name": "r²SCAN, with Löwdin's projections of the states", "program": "our DFT code", "known_error": "In our tests on 61 crystals, our DFT code and VASP agreed within 0.05 eV on a centre and 1 point on a share nine times in ten, but another choice of orbitals often changes a share by 10 to 60% of itself, and typically moves a centre by 0.1 eV, or by 0.3 for an early metal's d and 0.7 for a metal's p."}, "notes": ["Our DFT code projects the states on free atoms' orbitals, made orthogonal by Löwdin's method, and our own script averages over energy, so counts and shares are approximate.", "A shell's centre is the mean energy of the middle 80% of its filled states, over all its element's atoms, and its marks are the means around their 10% and 90% points. Its count includes its share of the bonds, so a formally empty shell has one too.", "What a shell has below the lowest energy that is counted, as in the 2s bands of N, O and F, is left out, so its count can be short.", "Energies are from the valence-band top, and states are counted down to −12 eV, or −17 for Cs 5p. A shell may have gaps between its marks, so its centre is a mean and needn't be a level. Weight in a distant band can pull a mark far out, and the centre too.", "The shares of the highest filled and the lowest empty state are means over any states that are degenerate with them. Those within 0.3 eV can differ, since a flatter band nearby can outweigh that state.", "The rest of the states lies in shells that aren't named, such as most elements' outer s, or in no orbital, as between the atoms. Most metals' empty p shells aren't projected on, so their neighbours' counts and shares take in part of that weight.", "The empty d shell of Cs isn't projected on, so the other atoms' shares take in part of that weight.", "These states are calculated without spin–orbit coupling, which would split Cs 5p and Re 5d.", "The remaining notes are on the crystal's structure and ground state.", "In a wide-gap oxide of Ti, V, Nb, Ta, Mo or W, the gap in r²SCAN is typically 0 to 15% below the measured edge of absorption, by our tests."], "structure": {"cell": {"a": 6.449, "c": 23.338}, "sites": [["Cs", "3a", 0, 0, 0], ["Cs", "3a", 0, 0, 0.1913], ["Cs", "3a", 0, 0, 0.4013], ["Mo", "3a", 0, 0, 0.7902], ["Re", "3a", 0, 0, 0.6043], ["O", "3a", 0, 0, 0.5305], ["O", "3a", 0, 0, 0.866], ["O", "9b", 0.1491, 0.8509, 0.7642], ["O", "9b", 0.187, 0.813, 0.2955]], "relaxed_in": "r²SCAN", "starting_structure": "a guess, made by putting other elements into another crystal's structure, and relaxing or resizing it with learned potentials"}, "values": {"filled_shells": {"Cs 5p": {"electrons_per_atom": 5.9, "centre_eV": -5.96, "lower_mark_eV": -6.5, "upper_mark_eV": -4.8}, "Mo 4d": {"electrons_per_atom": 3.5, "centre_eV": -2.75, "lower_mark_eV": -3.2, "upper_mark_eV": -2.6}, "Re 5d": {"electrons_per_atom": 3.9, "centre_eV": -5.1, "lower_mark_eV": -6.1, "upper_mark_eV": -4.9}, "O 2p": {"electrons_per_atom": 4.8, "centre_eV": -2.02, "lower_mark_eV": -5.0, "upper_mark_eV": -0.1}}, "shares_within_0.3_eV_of_the_valence_band_top_percent": {"O 2p": 98, "the rest": 2}, "shares_within_0.3_eV_of_the_conduction_band_bottom_percent": {"Re 5d": 49, "O 2p": 46, "the rest": 5}, "shares_of_the_highest_filled_state_percent": {"O 2p": 97, "the rest": 3}, "shares_of_the_lowest_empty_state_percent": {"Re 5d": 48, "O 2p": 44, "the rest": 8}}, "ground_state": {"method": "r²SCAN", "program": "our DFT code", "energy_above_hull_meV_per_atom": 0, "magnetic_order": "none"}, "notes_on_the_results": {"notes": ["The highest energy at which Cs 5p holds most of the states is −5.69 eV, and the next band begins 0.40 eV above that."]}, "run_times": {"this_property": ["Our DFT code, r²SCAN single point with density of states (13 atoms, 5×5×5 k-mesh, 10×10×10 k-mesh for the density of states): 41 s on 16 vCPUs (Intel Xeon)."]}}